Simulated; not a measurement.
{"material": "R-3c Al₂O₃(0001) on R-3m Tl₂O(0001)", "family": "junctions of semiconductors and insulators", "design": {"substrate": "Tl2O", "film": "Al2O3", "fit": 1}, "method": "One abrupt interface between two stoichiometric slabs in vacuum, at 0 K, with the film strained to the substrate. Indices are on the axes of each space group's standard setting. Each crystal was relaxed beforehand in r²SCAN+rVV10 in VASP. The learned potential PET-MAD ranked its faces and endings, and with D3 chose the arrangement, and but for magnetic metals and some other magnets set the film's thinning and inner displacements and each slab's far face, which DFT holds as they are. r²SCAN+rVV10 in our DFT code (PAW, 480 eV, dipole correction) relaxed up to 6 Å on each side of the interface, and the same atoms of each slab alone, for up to three pairs of endings. The values are those of the pair with the highest work of separation less the cost of its two cuts, which is the potential's less what the bare slabs gain in DFT. Band edges are those of the unstrained bulk crystals in HSE06, plus any spin–orbit shift from r²SCAN in VASP, lined up by the atoms' potentials in each slab's middle, and followed to the interface along any field there.", "check_against_measurements": {"summary": "The valence offsets were compared with published measurements on 103 pairs, whatever face was measured, and the conduction offsets on 40, many of them derived from measured gaps. They were 0.91 and 0.93 eV off (root mean square). Half of the valence offsets were within 0.38 eV, but 19 missed by over 1 eV, and the worst by 3.9 eV. Sorted afterwards, those with a face that is said to be made neutral by a partly filled plane, or with a warning of a field, did no better than predicting no change, and those with a gap of over 6 eV were about 1.2 eV off. The work and the dipole are unchecked. About a fifth of the library was added after this comparison: most of its magnets, ordered alloys and semimetals, every crystal of over 24 atoms, and those with Pr, Nd or a noble gas.", "properties": {"valence offset": {"bar": "missed, with a mean error in a change of 0.92 eV, against a bar of 0.35 and 1.76 for predicting no change", "least_change_taken_as_resolved": "0.95 eV"}, "conduction offset": {"bar": "missed, with a mean error in a change of 0.70 eV, against a bar of 0.35 and 1.42 for predicting no change", "least_change_taken_as_resolved": "0.95 eV"}}}, "known_limit": "Our DFT code often warns that a k-mesh, which is shifted off Γ, lacks the crystal's symmetry. For 107 bulk crystals with that warning, the HSE06 gaps were within 0.1 eV of VASP's. Its effect on the slabs is untested.", "warnings": ["Nothing tests how far the two crystals would react in time, or whether this interface could be grown. Other faces, endings or oxygen contents can give very different values."], "caution": "Some of these results are doubtful; see the notes after them.", "substrate": {"formula": "Tl2O", "space_group": "R-3m", "lattice_lengths_A": [3.512, 3.512, 38.201], "face": "(0001)", "cells_in_the_ending": 1, "outer_planes_before_relaxing": "Tl, O at 1.5 Å", "on_the_relaxed_bare_face": "each element's outermost atom lies at a depth of 0.0 Å for Tl and 1.5 Å for O", "hse06_gap_eV": 0.96, "r2scan_rvv10_gap_without_spin_orbit_coupling_eV": 0.79, "spin_orbit_coupling_included": true, "bare_ionisation_energy_eV": 5.11, "bare_electron_affinity_eV": 4.15}, "film": {"formula": "Al2O3", "space_group": "R-3c", "lattice_lengths_A": [4.749, 4.749, 12.952], "face": "(0001)", "cells_in_the_ending": 1, "outer_planes_before_relaxing": "Al, O₃ at 0.8 Å, Al at 1.7 Å, Al at 2.2 Å", "on_the_relaxed_bare_face": "each element's outermost atom lies at a depth of 0.0 Å for Al and 0.2 Å for O", "note": "The lattice lengths are the unstrained crystal's, and the bare levels the strained film's.", "hse06_gap_eV": 8.2, "r2scan_rvv10_gap_without_spin_orbit_coupling_eV": 7.18, "spin_orbit_coupling_included": false, "bare_ionisation_energy_eV": 7.1, "bare_electron_affinity_eV": -1.09}, "fit": "4 cells of Al₂O₃(0001) on 7 of Tl₂O(0001), with [1-210] along [41-50], in 74.8 Å² and 244 atoms; the film is strained by −2.2% and −2.2% in the plane and +1.1% along its normal", "values": {"valence_offset_eV": -2.2, "conduction_offset_eV": 5.03, "work_of_separation_J_per_m2": 0.62, "shortest_distance_across_A": 2.75, "interface_dipole_eV": -0.22, "alignment": "straddling (type I), with the lower conduction edge in Tl₂O and the higher valence edge in Tl₂O"}, "standard_errors": {"valence_offset_eV": 0.02, "conduction_offset_eV": 0.02, "shortest_distance_across_A": 0.01}, "definitions": {"valence_offset_eV": "The film's valence edge less the substrate's.", "conduction_offset_eV": "The film's conduction edge less the substrate's.", "work_of_separation_J_per_m2": "The energy to part the interface into two relaxed slabs, with the film still strained.", "shortest_distance_across_A": "The shortest distance between an atom of the substrate and one of the film.", "interface_dipole_eV": "How far joining raises the film's levels against the substrate's, from where a common vacuum level puts them.", "standard_errors": "Rough allowances for tied endings, a field in a slab, charge in r²SCAN's bands or a semimetal's gap on the k-mesh. They aren't statistical, and leave out the method's own error."}, "search": ["the learned potential PET-MAD, with D3's dispersion, relaxed 64 placings of 2 pairs of endings, and has a work of separation of 0.61 J/m² for this one", "Tl₂O ends, before relaxing and in one cell of its face, in Tl, O at 1.5 Å", "Al₂O₃ ends, before relaxing and in one cell of its face, in Al, O₃ at 0.8 Å, Al at 1.7 Å, Al at 2.2 Å"], "other_endings": ["in the same DFT with Tl₂O ending in another arrangement of the same planes, which ranks 0.00 J/m² behind: valence offset −2.25 eV, conduction offset +4.99 eV, dipole −0.22 eV and work of separation 0.62 J/m², with a bare ionisation energy of 5.07 eV for Tl₂O and Al–Tl nearest across (its joined cell's furthest atom, of Al, moved 1.43 Å; less sure, for a rearranged joined cell)", "another pair of endings ties with the first, in this ranking or in the potential's alone, so its values could have come first"], "bonding": "shortest distance across 2.75 Å (Al–Tl, the film's atom first); contacts within 1.17 times their covalent radii and 0.7 Å of both atoms' shortest: Al–Tl 4.0 per nm² at 2.75–2.76 Å", "structure": {"cell_A": [[-1.756, 9.126, 0.0], [-7.025, -6.084, 0.0], [0.0, 0.0, 56.0]], "symbols": "Tl O Tl Tl O Tl Tl O Tl Tl O Tl Tl O Tl Tl O Tl Tl O Tl Tl O Tl Tl O Tl Tl O Tl Tl O Tl Tl O Tl Tl O Tl Tl O Tl Tl O Tl Tl O Tl Tl O Tl Tl O Tl Tl O Tl Tl O Tl Tl O Tl Tl O Tl Tl O Tl Tl O Tl Tl O Tl Tl O Tl Tl O Tl Tl O Tl Al O O O Al Al O O O Al Al O O O Al Al O O O Al Al O O O Al Al O O O Al Al O O O Al Al O O O Al Al O O O Al Al O O O Al Al O O O Al Al O O O Al Al O O O Al Al O O O Al Al O O O Al Al O O O Al Al O O O Al Al O O O Al Al O O O Al Al O O O Al Al O O O Al Al O O O Al Al O O O Al Al O O O Al Al O O O Al Al O O O Al Al O O O Al Al O O O Al Al O O O Al Al O O O Al Al O O O Al Al O O O Al", "substrate_atoms": 84, "positions_from_the_learned_potential_A": [[-3.51, -2.03, 7.6], [-3.52, -0.0, 9.11], [-5.27, -1.01, 10.62], [-3.51, -0.0, 13.97], [-5.27, -1.01, 15.48], [-3.51, -2.03, 16.99], [-5.27, -3.04, 20.34], [-5.27, -1.01, 21.85], [-3.51, -2.03, 23.36], [-5.24, -1.01, 26.71], [-3.37, -2.14, 28.42], [-3.49, 0.06, 29.73], [-5.27, 1.01, 7.6], [-5.27, 3.04, 9.11], [-7.02, 2.03, 10.62], [-5.27, 3.04, 13.97], [-7.02, 2.03, 15.48], [-5.27, 1.01, 16.99], [-7.02, 0.0, 20.34], [-7.02, 2.03, 21.85], [-5.27, 1.01, 23.36], [-7.04, 2.04, 26.7], [-5.29, 1.06, 28.16], [-5.33, 2.99, 29.71], [-1.76, 1.01, 7.6], [-1.76, 3.04, 9.11], [-3.51, 2.03, 10.62], [-1.76, 3.04, 13.97], [-3.51, 2.03, 15.48], [-1.76, 1.01, 16.99], [-3.51, 0.0, 20.34], [-3.51, 2.03, 21.85], [-1.76, 1.01, 23.36], [-3.51, 2.06, 26.67], [-1.75, 1.01, 28.05], [-1.7, 3.0, 29.73], [-3.51, 4.05, 7.6], [-3.52, 6.08, 9.11], [-5.27, 5.07, 10.62], [-3.51, 6.08, 13.97], [-5.27, 5.07, 15.48], [-3.51, 4.06, 16.99], [-5.27, 3.04, 20.34], [-5.27, 5.07, 21.85], [-3.51, 4.06, 23.36], [-5.26, 5.07, 26.75], [-3.68, 3.99, 28.42], [-3.43, 6.04, 29.71], [-7.03, 4.05, 7.6], [-5.27, -3.05, 9.11], [-7.02, -4.06, 10.62], [-5.27, -3.04, 13.97], [-7.02, -4.06, 15.48], [-7.02, 4.06, 16.99], [-8.78, 3.04, 20.34], [-7.02, -4.06, 21.85], [-7.02, 4.06, 23.36], [-6.99, -4.07, 26.67], [-7.0, 4.23, 28.42], [-5.26, -2.97, 29.72], [-7.03, -2.03, 7.6], [-7.03, -0.0, 9.11], [-1.76, 5.07, 10.62], [-7.02, -0.0, 13.97], [-1.76, 5.07, 15.48], [-7.02, -2.03, 16.99], [-1.76, 3.04, 20.34], [-1.76, 5.07, 21.85], [-7.02, -2.03, 23.36], [-1.75, 5.04, 26.7], [-6.98, -2.04, 28.16], [-7.02, -0.0, 29.77], [-1.76, 7.09, 7.6], [-0.01, -0.0, 9.11], [-1.76, -1.01, 10.62], [-0.0, -0.0, 13.97], [-1.76, -1.01, 15.48], [-1.76, 7.1, 16.99], [-3.51, 6.08, 20.34], [-1.76, -1.01, 21.85], [-1.76, 7.1, 23.36], [-1.78, -1.04, 26.67], [-1.79, 7.06, 28.16], [-0.06, -0.02, 29.73], [-2.62, 5.58, 48.4], [-1.05, 5.08, 48.16], [-3.85, 4.47, 48.16], [-2.1, 2.64, 48.16], [-0.87, 3.55, 47.24], [-2.62, -1.52, 46.99], [-6.8, -1.58, 45.98], [-0.59, 2.13, 45.98], [-2.24, 4.03, 45.98], [-2.62, 5.58, 45.09], [-0.87, 3.55, 44.66], [-3.7, 4.65, 43.79], [-2.89, 6.99, 43.79], [-1.27, 5.11, 43.79], [-3.5, 3.05, 42.92], [-2.62, 5.58, 42.47], [-2.42, 3.98, 41.6], [-4.11, 6.21, 41.6], [-0.46, 1.99, 41.6], [-0.87, 3.55, 40.74], [-7.01, 0.0, 40.28], [-1.95, 2.62, 39.42], [-1.14, 4.96, 39.42], [-6.54, -3.0, 39.42], [-2.62, 5.58, 38.56], [-0.87, 3.55, 38.1], [-1.54, 6.52, 37.24], [-2.35, 4.18, 37.24], [-3.97, 6.05, 37.24], [-3.5, 3.05, 36.36], [-2.62, 5.59, 35.91], [-1.07, 5.14, 35.04], [-3.78, 4.46, 35.07], [-2.12, 2.58, 35.03], [-0.86, 3.57, 34.02], [-7.02, 0.01, 33.76], [-6.82, -1.52, 32.85], [-0.51, 2.13, 32.85], [-2.28, 3.98, 32.86], [-2.65, 5.59, 32.47], [-5.26, -2.02, 48.4], [-3.68, -2.53, 48.16], [-6.48, -3.14, 48.16], [-6.49, 4.16, 48.16], [-5.26, 5.08, 47.24], [-7.01, 0.0, 46.99], [-4.16, 6.03, 45.98], [-4.98, 3.65, 45.98], [-4.87, -3.58, 45.98], [-5.26, -2.02, 45.09], [-5.26, 5.08, 44.66], [-6.34, -2.96, 43.79], [-5.53, -0.62, 43.79], [-3.91, -2.49, 43.79], [-6.14, -4.56, 42.92], [-5.26, -2.02, 42.47], [-5.06, -3.62, 41.6], [-6.74, -1.4, 41.6], [-4.85, 3.52, 41.6], [-5.26, 5.07, 40.74], [-2.62, -1.52, 40.28], [-6.34, 4.14, 39.42], [-3.77, -2.65, 39.42], [-3.91, 4.61, 39.42], [-5.26, -2.02, 38.56], [-5.26, 5.08, 38.1], [-4.18, -1.09, 37.24], [-4.99, -3.43, 37.24], [-6.61, -1.55, 37.24], [-6.13, -4.56, 36.36], [-5.26, -2.02, 35.91], [-3.71, -2.46, 35.07], [-6.43, -3.14, 35.05], [-6.53, 4.1, 35.07], [-5.26, 5.07, 34.06], [-2.64, -1.52, 33.79], [-4.21, 6.08, 32.91], [-4.92, 3.66, 32.91], [-4.9, -3.64, 32.91], [-5.25, -2.05, 32.46], [-6.14, 2.54, 48.4], [-4.56, 2.04, 48.16], [-7.36, 1.42, 48.16], [-5.61, -0.4, 48.16], [-4.38, 0.51, 47.24], [-6.14, -4.56, 46.99], [-3.28, 1.46, 45.98], [-4.1, -0.91, 45.98], [-5.75, 0.98, 45.98], [-6.14, 2.54, 45.09], [-4.38, 0.51, 44.66], [-7.22, 1.6, 43.79], [-6.41, 3.94, 43.79], [-4.79, 2.07, 43.79], [-7.01, 0.01, 42.92], [-6.14, 2.54, 42.47], [-5.93, 0.94, 41.6], [-7.62, 3.16, 41.6], [-3.97, -1.05, 41.6], [-4.38, 0.51, 40.74], [-3.5, 3.05, 40.28], [-5.46, -0.42, 39.42], [-4.65, 1.92, 39.42], [-3.03, 0.04, 39.42], [-6.14, 2.54, 38.56], [-4.38, 0.51, 38.1], [-5.06, 3.48, 37.24], [-5.87, 1.14, 37.24], [-7.49, 3.01, 37.24], [-7.01, 0.01, 36.35], [-6.14, 2.54, 35.91], [-4.58, 2.09, 35.05], [-7.3, 1.42, 35.04], [-5.65, -0.46, 35.04], [-4.4, 0.51, 34.02], [-3.5, 3.06, 33.79], [-3.33, 1.53, 32.85], [-4.05, -0.92, 32.86], [-5.79, 0.94, 32.85], [-6.11, 2.56, 32.46], [-1.75, 1.02, 48.4], [-0.17, 0.51, 48.16], [-2.97, -0.1, 48.16], [-2.98, 7.2, 48.16], [-1.75, 8.12, 47.24], [-3.5, 3.05, 46.99], [-7.67, 2.99, 45.98], [-1.47, 6.69, 45.98], [-1.36, -0.54, 45.98], [-1.74, 1.02, 45.09], [-1.75, 8.12, 44.66], [-2.83, 0.08, 43.79], [-2.02, 2.42, 43.79], [-0.39, 0.55, 43.79], [-2.62, -1.52, 42.92], [-1.75, 1.02, 42.47], [-1.54, -0.58, 41.6], [-3.23, 1.64, 41.6], [-1.34, 6.56, 41.6], [-1.75, 8.12, 40.74], [-6.14, -4.56, 40.28], [-2.83, 7.18, 39.42], [-0.26, 0.39, 39.42], [-7.42, 1.57, 39.42], [-1.75, 1.02, 38.56], [-1.75, 8.12, 38.1], [-0.66, 1.96, 37.24], [-1.47, -0.38, 37.24], [-3.1, 1.49, 37.24], [-2.62, -1.52, 36.36], [-1.75, 1.02, 35.92], [-0.21, 0.57, 35.03], [-2.9, -0.08, 35.03], [-3.01, 7.15, 35.05], [-1.74, 8.1, 34.02], [-6.13, -4.57, 33.79], [-7.69, 3.04, 32.86], [-1.41, 6.68, 32.85], [-1.4, -0.61, 32.85], [-1.74, 1.02, 32.65]], "relaxed_positions_A": [[-3.51, -2.03, 7.6], [-3.52, -0.0, 9.11], [-5.27, -1.01, 10.62], [-3.51, 0.0, 13.97], [-5.27, -1.01, 15.48], [-3.51, -2.03, 16.99], [-5.27, -3.04, 20.34], [-5.27, -1.01, 21.85], [-3.51, -2.03, 23.36], [-5.16, -0.96, 26.71], [-3.32, -2.21, 28.39], [-3.51, 0.11, 30.06], [-5.27, 1.01, 7.6], [-5.27, 3.04, 9.11], [-7.02, 2.03, 10.62], [-5.27, 3.04, 13.97], [-7.02, 2.03, 15.48], [-5.27, 1.01, 16.99], [-7.02, 0.0, 20.34], [-7.02, 2.03, 21.85], [-5.27, 1.01, 23.36], [-7.09, 2.05, 26.71], [-5.35, 1.14, 28.12], [-5.34, 3.01, 29.64], [-1.76, 1.01, 7.6], [-1.76, 3.04, 9.11], [-3.51, 2.03, 10.62], [-1.76, 3.04, 13.97], [-3.51, 2.03, 15.48], [-1.76, 1.01, 16.99], [-3.51, 0.0, 20.34], [-3.51, 2.03, 21.85], [-1.76, 1.01, 23.36], [-3.42, 2.02, 26.83], [-1.73, 1.0, 28.34], [-1.61, 2.99, 30.08], [-3.51, 4.05, 7.6], [-3.52, 6.08, 9.11], [-5.27, 5.07, 10.62], [-3.51, 6.08, 13.97], [-5.27, 5.07, 15.48], [-3.51, 4.06, 16.99], [-5.27, 3.04, 20.34], [-5.27, 5.07, 21.85], [-3.51, 4.06, 23.36], [-5.24, 5.06, 26.7], [-3.72, 3.99, 28.38], [-3.42, 5.99, 29.64], [-7.03, 4.05, 7.6], [-5.27, -3.05, 9.11], [-7.02, -4.06, 10.62], [-5.27, -3.04, 13.97], [-7.02, -4.06, 15.48], [-7.02, 4.06, 16.99], [-8.78, 3.04, 20.34], [-7.02, -4.06, 21.85], [-7.02, 4.06, 23.36], [-7.02, -4.12, 26.82], [-6.94, 4.27, 28.38], [-5.21, -2.96, 29.64], [-7.03, -2.03, 7.6], [-7.03, -0.0, 9.11], [-1.76, 5.07, 10.62], [-7.02, 0.0, 13.97], [-1.76, 5.07, 15.48], [-7.02, -2.03, 16.99], [-1.76, 3.04, 20.34], [-1.76, 5.07, 21.85], [-7.02, -2.03, 23.36], [-1.72, 4.96, 26.71], [-6.83, -2.01, 28.12], [-7.0, -0.01, 29.69], [-1.76, 7.09, 7.6], [-0.01, -0.0, 9.11], [-1.76, -1.01, 10.62], [0.0, 0.0, 13.97], [-1.76, -1.01, 15.48], [-1.76, 7.1, 16.99], [-3.51, 6.08, 20.34], [-1.76, -1.01, 21.85], [-1.76, 7.1, 23.36], [-1.76, -0.97, 26.83], [-1.8, 6.93, 28.13], [-0.07, -0.09, 30.04], [-2.62, 5.57, 48.27], [-1.04, 5.07, 48.03], [-3.85, 4.46, 48.03], [-2.09, 2.63, 48.03], [-0.86, 3.55, 47.11], [-2.62, -1.52, 46.87], [-6.79, -1.59, 45.86], [-0.59, 2.12, 45.85], [-2.24, 4.02, 45.86], [-2.62, 5.57, 44.97], [-0.86, 3.55, 44.53], [-3.7, 4.64, 43.66], [-2.89, 6.98, 43.66], [-1.27, 5.11, 43.66], [-3.5, 3.04, 42.8], [-2.62, 5.57, 42.34], [-2.42, 3.98, 41.48], [-4.11, 6.2, 41.48], [-0.46, 1.99, 41.48], [-0.86, 3.55, 40.61], [-7.01, -0.0, 40.16], [-1.94, 2.61, 39.29], [-1.13, 4.95, 39.29], [-6.54, -3.01, 39.3], [-2.62, 5.57, 38.43], [-0.86, 3.55, 37.98], [-1.54, 6.51, 37.11], [-2.35, 4.17, 37.11], [-3.97, 6.04, 37.11], [-3.53, 3.05, 36.24], [-2.61, 5.58, 35.78], [-1.06, 5.12, 34.91], [-3.76, 4.44, 34.94], [-2.09, 2.48, 34.82], [-0.83, 3.58, 33.85], [-7.01, -0.0, 33.63], [-6.8, -1.53, 32.71], [-0.53, 2.11, 32.74], [-2.28, 4.0, 32.73], [-2.65, 5.59, 32.25], [-5.26, -2.03, 48.27], [-3.68, -2.54, 48.03], [-6.48, -3.15, 48.03], [-6.48, 4.15, 48.03], [-5.25, 5.07, 47.11], [-7.01, -0.0, 46.87], [-4.16, 6.02, 45.86], [-4.98, 3.64, 45.85], [-4.87, -3.59, 45.86], [-5.25, -2.03, 44.97], [-5.25, 5.07, 44.53], [-6.33, -2.97, 43.66], [-5.53, -0.63, 43.66], [-3.9, -2.5, 43.66], [-6.13, -4.57, 42.8], [-5.26, -2.03, 42.34], [-5.05, -3.63, 41.48], [-6.74, -1.41, 41.48], [-4.85, 3.51, 41.48], [-5.25, 5.07, 40.61], [-2.62, -1.52, 40.16], [-6.33, 4.13, 39.29], [-3.77, -2.66, 39.29], [-3.9, 4.6, 39.3], [-5.25, -2.03, 38.43], [-5.26, 5.07, 37.98], [-4.17, -1.09, 37.11], [-4.98, -3.43, 37.11], [-6.61, -1.56, 37.11], [-6.11, -4.55, 36.24], [-5.26, -2.02, 35.78], [-3.7, -2.45, 34.94], [-6.42, -3.15, 34.93], [-6.55, 4.09, 34.94], [-5.25, 5.07, 33.93], [-2.63, -1.55, 33.62], [-4.19, 6.05, 32.78], [-4.94, 3.65, 32.78], [-4.89, -3.63, 32.79], [-5.25, -2.07, 32.25], [-6.13, 2.53, 48.27], [-4.55, 2.03, 48.03], [-7.36, 1.42, 48.03], [-5.61, -0.41, 48.03], [-4.38, 0.5, 47.11], [-6.13, -4.57, 46.87], [-3.28, 1.46, 45.86], [-4.1, -0.92, 45.85], [-5.75, 0.98, 45.86], [-6.13, 2.53, 44.97], [-4.38, 0.5, 44.53], [-7.21, 1.6, 43.66], [-6.4, 3.94, 43.66], [-4.78, 2.06, 43.66], [-7.01, -0.0, 42.8], [-6.13, 2.53, 42.34], [-5.93, 0.93, 41.48], [-7.62, 3.16, 41.48], [-3.97, -1.06, 41.48], [-4.38, 0.5, 40.61], [-3.5, 3.04, 40.16], [-5.46, -0.43, 39.29], [-4.65, 1.91, 39.29], [-3.03, 0.04, 39.3], [-6.13, 2.53, 38.43], [-4.38, 0.5, 37.98], [-5.05, 3.47, 37.11], [-5.86, 1.13, 37.11], [-7.48, 3.0, 37.11], [-7.01, -0.0, 36.23], [-6.14, 2.52, 35.78], [-4.58, 2.09, 34.93], [-7.3, 1.41, 34.91], [-5.64, -0.46, 34.91], [-4.42, 0.52, 33.85], [-3.52, 3.06, 33.62], [-3.29, 1.51, 32.74], [-4.06, -0.95, 32.73], [-5.8, 0.94, 32.71], [-6.1, 2.55, 32.25], [-1.74, 1.01, 48.27], [-0.16, 0.51, 48.03], [-2.97, -0.1, 48.03], [-2.97, 7.19, 48.03], [-1.74, 8.11, 47.11], [-3.5, 3.04, 46.87], [-7.67, 2.98, 45.86], [-1.46, 6.69, 45.85], [-1.36, -0.54, 45.86], [-1.74, 1.01, 44.97], [-1.74, 8.11, 44.53], [-2.82, 0.08, 43.66], [-2.01, 2.41, 43.66], [-0.39, 0.54, 43.66], [-2.62, -1.52, 42.8], [-1.74, 1.01, 42.34], [-1.54, -0.59, 41.48], [-3.23, 1.64, 41.48], [-1.34, 6.55, 41.48], [-1.74, 8.11, 40.61], [-6.13, -4.57, 40.16], [-2.82, 7.17, 39.29], [-0.26, 0.39, 39.29], [-7.42, 1.56, 39.3], [-1.74, 1.01, 38.43], [-1.74, 8.11, 37.98], [-0.66, 1.95, 37.11], [-1.47, -0.39, 37.11], [-3.09, 1.48, 37.11], [-2.62, -1.55, 36.24], [-1.74, 1.01, 35.9], [-0.29, 0.57, 34.82], [-2.85, -0.02, 34.82], [-3.01, 7.14, 34.93], [-1.73, 8.06, 33.85], [-6.11, -4.56, 33.62], [-7.67, 3.02, 32.73], [-1.41, 6.65, 32.71], [-1.4, -0.59, 32.74], [-1.74, 1.01, 33.3]], "largest_force_eV_per_A": 0.214}, "notes_on_the_results": {"warnings": ["The joined cell has rearranged, moving an atom of Al in Al₂O₃ by 1.4 Å, and another search could end elsewhere."]}, "run_times": ["structure search with the learned potential PET-MAD and D3 (244 atoms): 627 s on 16 vCPUs (Intel Xeon).", "r²SCAN+rVV10 potentials and edges of a bulk crystal in our DFT code, 2 runs (6 to 10 atoms): 8 to 14 s each on 16 vCPUs (AMD EPYC, Intel Xeon).", "HSE06 band edges of a bulk crystal in our DFT code, 2 runs (6 to 10 atoms): 8 to 20 s each on 16 vCPUs (AMD EPYC, Intel Xeon).", "r²SCAN+rVV10 relaxation of a slab in our DFT code, 5 runs (84 to 244 atoms): 41 to 1,506 s each on 16 vCPUs (Intel Xeon).", "r²SCAN+rVV10 single point of a slab in our DFT code, 2 runs (244 atoms): 298 to 386 s each on 60 vCPUs (AMD EPYC, Intel Xeon).", "r²SCAN+rVV10 single point of a slab in our DFT code, 3 runs (84 to 160 atoms): 84 to 188 s each on 16 vCPUs (AMD EPYC, Intel Xeon)."]}